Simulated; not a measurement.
{"material": "P-3m1 Mg₃Sb₂(10-11) on F-43m ZnTe(100)", "family": "junctions of semiconductors and insulators", "design": {"substrate": "ZnTe", "film": "Mg3Sb2", "fit": 1}, "method": "One abrupt interface between two stoichiometric slabs in vacuum, at 0 K, with the film strained to the substrate. Indices are on the axes of each space group's standard setting. Each crystal was relaxed beforehand in r²SCAN+rVV10 in VASP. The learned potential PET-MAD ranked its faces and endings, and with D3 chose the arrangement, and but for magnetic metals and some other magnets set the film's thinning and inner displacements and each slab's far face, which DFT holds as they are. r²SCAN+rVV10 in our DFT code (PAW, 480 eV, dipole correction) relaxed up to 6 Å on each side of the interface, and the same atoms of each slab alone, for up to three pairs of endings. The values are those of the pair with the highest work of separation less the cost of its two cuts, which is the potential's less what the bare slabs gain in DFT. Band edges are those of the unstrained bulk crystals in HSE06, plus any spin–orbit shift from r²SCAN in VASP, lined up by the atoms' potentials in each slab's middle, and followed to the interface along any field there.", "check_against_measurements": {"summary": "The valence offsets were compared with published measurements on 103 pairs, whatever face was measured, and the conduction offsets on 40, many of them derived from measured gaps. They were 0.91 and 0.93 eV off (root mean square). Half of the valence offsets were within 0.38 eV, but 19 missed by over 1 eV, and the worst by 3.9 eV. Sorted afterwards, those with a face that is said to be made neutral by a partly filled plane, or with a warning of a field, did no better than predicting no change, and those with a gap of over 6 eV were about 1.2 eV off. The work and the dipole are unchecked. About a fifth of the library was added after this comparison: most of its magnets, ordered alloys and semimetals, every crystal of over 24 atoms, and those with Pr, Nd or a noble gas.", "properties": {"valence offset": {"bar": "missed, with a mean error in a change of 0.92 eV, against a bar of 0.35 and 1.76 for predicting no change", "least_change_taken_as_resolved": "0.95 eV"}, "conduction offset": {"bar": "missed, with a mean error in a change of 0.70 eV, against a bar of 0.35 and 1.42 for predicting no change", "least_change_taken_as_resolved": "0.95 eV"}}}, "known_limit": "Our DFT code often warns that a k-mesh, which is shifted off Γ, lacks the crystal's symmetry. For 107 bulk crystals with that warning, the HSE06 gaps were within 0.1 eV of VASP's. Its effect on the slabs is untested.", "warnings": ["Nothing tests how far the two crystals would react in time, or whether this interface could be grown. Other faces, endings or oxygen contents can give very different values."], "caution": "Some of these results are doubtful; see the notes after them.", "substrate": {"formula": "ZnTe", "space_group": "F-43m", "lattice_lengths_A": [6.085, 6.085, 6.085], "face": "(100)", "cells_in_the_ending": 2, "outer_planes_before_relaxing": "Zn, Te₂ at 1.5 Å", "on_the_relaxed_bare_face": "each element's outermost atom lies at a depth of 0.0 Å for Zn and 0.0 Å for Te", "hse06_gap_eV": 2.03, "r2scan_rvv10_gap_without_spin_orbit_coupling_eV": 1.83, "spin_orbit_coupling_included": true, "bare_ionisation_energy_eV": 5.19, "bare_electron_affinity_eV": 3.15}, "film": {"formula": "Mg3Sb2", "space_group": "P-3m1", "lattice_lengths_A": [4.559, 4.559, 7.203], "face": "(10-11)", "cells_in_the_ending": 1, "outer_planes_before_relaxing": "Mg, Sb at 0.7 Å, Mg at 1.0 Å, Sb at 1.4 Å", "on_the_relaxed_bare_face": "each element's outermost atom lies at a depth of 0.0 Å for Mg and 0.4 Å for Sb", "note": "The lattice lengths are the unstrained crystal's, and the bare levels the strained film's.", "hse06_gap_eV": 0.52, "r2scan_rvv10_gap_without_spin_orbit_coupling_eV": 0.54, "spin_orbit_coupling_included": true, "bare_ionisation_energy_eV": 3.71, "bare_electron_affinity_eV": 3.19}, "fit": "3 cells of Mg₃Sb₂(10-11) on 6 of ZnTe(100), with [2-1-1-3] along [01-1], in 111.1 Å² and 177 atoms; the film is strained by +2.2% and −3.3% in the plane and +1.2% along its normal", "values": {"valence_offset_eV": 0.44, "conduction_offset_eV": -1.08, "work_of_separation_J_per_m2": 0.62, "shortest_distance_across_A": 2.64, "interface_dipole_eV": -1.04, "alignment": "straddling (type I), with the lower conduction edge in Mg₃Sb₂ and the higher valence edge in Mg₃Sb₂"}, "standard_errors": {}, "definitions": {"valence_offset_eV": "The film's valence edge less the substrate's.", "conduction_offset_eV": "The film's conduction edge less the substrate's.", "work_of_separation_J_per_m2": "The energy to part the interface into two relaxed slabs, with the film still strained.", "shortest_distance_across_A": "The shortest distance between an atom of the substrate and one of the film.", "interface_dipole_eV": "How far joining raises the film's levels against the substrate's, from where a common vacuum level puts them."}, "search": ["the learned potential PET-MAD, with D3's dispersion, relaxed 32 placings of 2 pairs of endings, and has a work of separation of 0.65 J/m² for this one", "ZnTe(100) is made neutral by a partly filled outer plane, and ends, before relaxing and in 2 cells of its face, in Zn, Te₂ at 1.5 Å", "Mg₃Sb₂ ends, before relaxing and in one cell of its face, in Mg, Sb at 0.7 Å, Mg at 1.0 Å, Sb at 1.4 Å"], "other_endings": ["in the same DFT with ZnTe ending in Te, Zn₂ at 1.5 Å, which ranks 0.62 J/m² behind: valence offset +2.13 eV, conduction offset +0.61 eV, dipole −0.33 eV and work of separation 0.23 J/m², with a bare ionisation energy of 6.17 eV for ZnTe and Mg–Te nearest across (its joined cell's furthest atom, of Zn, moved 0.76 Å; less sure, for charge in r²SCAN's own bands)"], "bonding": "shortest distance across 2.64 Å (Sb–Zn, the film's atom first); contacts within 1.17 times their covalent radii and 0.7 Å of both atoms' shortest: Sb–Zn 3.6 per nm² at 2.64–2.98 Å, Mg–Te 3.6 per nm² at 2.78–3.24 Å, Mg–Zn 0.9 per nm² at 2.83 Å", "structure": {"cell_A": [[0.0, 8.606, 0.0], [-12.909, -4.303, 0.0], [0.0, 0.0, 53.76]], "symbols": "Zn Te Te Zn Zn Te Te Zn Zn Te Te Zn Zn Te Te Zn Zn Te Te Zn Zn Te Te Zn Zn Te Te Zn Zn Te Te Zn Zn Te Te Zn Zn Te Te Zn Zn Te Te Zn Zn Te Te Zn Zn Te Te Zn Zn Te Te Zn Zn Te Te Zn Zn Te Te Zn Zn Te Te Zn Zn Te Te Zn Mg Sb Mg Sb Mg Mg Sb Mg Sb Mg Mg Sb Mg Sb Mg Mg Sb Mg Sb Mg Mg Sb Mg Sb Mg Mg Sb Mg Sb Mg Mg Sb Mg Sb Mg Mg Sb Mg Sb Mg Mg Sb Mg Sb Mg Mg Sb Mg Sb Mg Mg Sb Mg Sb Mg Mg Sb Mg Sb Mg Mg Sb Mg Sb Mg Mg Sb Mg Sb Mg Mg Sb Mg Sb Mg Mg Sb Mg Sb Mg Mg Sb Mg Sb Mg Mg Sb Mg Sb Mg Mg Sb Mg Sb Mg Mg Sb Mg Sb Mg Mg Sb Mg Sb Mg", "substrate_atoms": 72, "positions_from_the_learned_potential_A": [[-0.0, 0.01, 6.52], [-8.6, -2.43, 6.56], [-8.6, 2.44, 6.56], [-10.75, -2.15, 8.15], [-10.76, 2.15, 8.15], [-10.77, 4.3, 9.69], [-6.44, 4.3, 9.69], [0.0, 0.0, 11.21], [-8.61, 4.3, 11.21], [-8.61, -2.15, 12.74], [-8.61, 2.15, 12.74], [-10.76, -2.15, 14.26], [-10.76, 2.15, 14.26], [-10.76, 4.3, 15.78], [-6.45, 4.3, 15.78], [0.0, 0.0, 17.3], [-8.61, 4.3, 17.3], [-8.56, -2.17, 18.81], [-8.6, 2.19, 18.83], [-10.69, -2.28, 20.32], [-10.76, 2.39, 20.33], [-11.0, 4.4, 22.03], [-6.41, 4.33, 22.1], [-8.76, 4.46, 23.31], [-4.31, 4.31, 6.52], [-12.9, 1.87, 6.56], [-12.91, -1.86, 6.56], [-2.15, 6.45, 8.15], [-2.15, 2.15, 8.15], [-2.16, 4.3, 9.69], [-10.74, 0.0, 9.69], [-4.3, 4.3, 11.21], [0.0, 4.3, 11.21], [0.0, 6.45, 12.74], [0.0, 2.15, 12.74], [-2.15, 6.45, 14.26], [-2.15, 2.15, 14.26], [-2.15, 4.3, 15.78], [-10.76, 0.0, 15.78], [-4.3, 4.3, 17.3], [0.0, 4.3, 17.3], [-0.02, 6.46, 18.83], [-12.85, -2.15, 18.79], [-2.23, 6.36, 20.31], [-2.08, 2.15, 20.25], [-2.42, 4.18, 21.86], [-10.6, 0.07, 21.62], [-0.02, 4.22, 22.62], [-8.61, 0.01, 6.52], [-4.3, 1.87, 6.56], [-4.3, 6.74, 6.56], [-6.45, 2.15, 8.15], [-6.45, -2.15, 8.15], [-6.47, 0.0, 9.69], [-2.14, 0.0, 9.69], [-8.61, 0.0, 11.21], [-4.3, 0.0, 11.21], [-4.3, 2.15, 12.74], [-4.3, 6.45, 12.74], [-6.45, 2.15, 14.26], [-6.45, 6.45, 14.26], [-6.45, 0.0, 15.78], [-2.15, 0.0, 15.78], [-8.61, 0.0, 17.3], [-4.3, 0.0, 17.3], [-4.32, 2.14, 18.83], [-4.36, 6.44, 18.81], [-6.47, 2.32, 20.38], [-6.46, 6.39, 20.41], [-6.58, 0.04, 21.8], [-2.03, -0.08, 21.84], [-4.25, 0.78, 22.81], [-1.71, 4.56, 47.24], [-3.39, 6.71, 46.85], [-0.9, 8.11, 46.13], [-2.49, 2.07, 46.21], [-4.17, 4.19, 45.35], [-3.46, 7.03, 44.01], [-0.83, 7.77, 43.25], [-2.52, 1.97, 43.12], [-4.18, 4.61, 42.57], [-1.57, 5.32, 41.86], [-0.83, 8.16, 40.48], [-2.51, 1.71, 39.77], [-4.18, 4.43, 39.42], [-1.54, 5.71, 39.06], [-3.22, -0.74, 38.35], [-2.49, 2.09, 36.98], [-4.17, 4.24, 36.27], [-1.53, 5.53, 35.91], [-3.19, -0.36, 35.56], [-0.57, 0.36, 34.85], [-4.14, 4.63, 33.47], [-1.52, 5.35, 32.76], [-3.18, -0.53, 32.41], [-0.54, 0.75, 32.05], [-2.23, 2.9, 31.34], [-1.49, 5.74, 29.97], [-3.19, -0.66, 29.34], [-0.53, 0.49, 28.81], [-2.29, 3.31, 28.59], [-3.9, 5.53, 27.88], [-3.23, -0.28, 26.52], [-0.58, 0.54, 25.85], [-2.25, 3.15, 25.67], [-3.78, 5.84, 25.12], [-1.34, 7.02, 24.18], [-6.01, 6.0, 47.24], [-7.69, -0.46, 46.85], [-5.2, 0.94, 46.13], [-6.8, 3.5, 46.21], [-8.48, 5.63, 45.35], [-7.76, -0.14, 44.01], [-5.13, 0.6, 43.25], [-6.82, 3.4, 43.12], [-8.49, -2.57, 42.57], [-5.87, -1.85, 41.86], [-5.13, 0.99, 40.48], [-6.82, 3.14, 39.77], [-8.48, -2.74, 39.42], [-5.84, -1.46, 39.06], [-7.52, 0.69, 38.35], [-6.79, 3.53, 36.98], [-8.47, 5.68, 36.27], [-5.83, -1.64, 35.91], [-7.49, 1.08, 35.56], [-4.88, 1.8, 34.85], [-8.44, -2.54, 33.47], [-5.82, -1.82, 32.76], [-7.49, 0.9, 32.41], [-4.85, 2.18, 32.05], [-6.53, 4.34, 31.34], [-5.79, -1.43, 29.97], [-7.47, 0.65, 29.11], [-4.87, 2.04, 29.15], [-6.48, 4.61, 28.54], [-8.22, -1.89, 27.82], [-7.35, 0.88, 26.28], [-4.79, 1.7, 25.23], [-6.3, 4.25, 25.34], [-8.38, -1.75, 25.04], [-5.8, -1.05, 24.28], [-10.32, -1.17, 47.24], [-11.99, 0.98, 46.85], [-9.51, 2.37, 46.13], [-11.1, -3.67, 46.21], [-12.78, -1.54, 45.35], [-12.07, 1.29, 44.01], [-9.44, 2.03, 43.25], [-11.12, 4.84, 43.12], [-12.79, -1.13, 42.57], [-10.17, -0.41, 41.86], [-9.44, 2.42, 40.48], [-11.12, 4.57, 39.77], [-12.78, -1.31, 39.42], [-10.14, -0.03, 39.06], [-11.83, 2.13, 38.35], [-11.09, -3.64, 36.98], [-12.77, -1.49, 36.27], [-10.14, -0.2, 35.91], [-11.8, 2.51, 35.56], [-9.18, 3.23, 34.85], [-12.75, -1.11, 33.47], [-10.13, -0.39, 32.76], [-11.79, 2.34, 32.41], [-9.15, 3.62, 32.05], [-10.83, -2.83, 31.34], [-10.1, 0.0, 29.97], [-11.76, 2.19, 29.26], [-9.04, 3.23, 28.73], [-10.86, -2.42, 28.6], [-12.56, -0.24, 27.95], [-11.72, 2.76, 26.43], [-9.03, 2.98, 25.57], [-11.12, -2.24, 25.71], [-12.64, 0.31, 25.19], [-9.82, 0.58, 24.24]], "relaxed_positions_A": [[-0.0, 0.01, 6.52], [-8.6, -2.43, 6.56], [-8.6, 2.44, 6.56], [-10.75, -2.15, 8.15], [-10.76, 2.15, 8.15], [-10.77, 4.3, 9.69], [-6.44, 4.3, 9.69], [0.0, 0.0, 11.21], [-8.61, 4.3, 11.21], [-8.61, -2.15, 12.74], [-8.61, 2.15, 12.74], [-10.76, -2.15, 14.26], [-10.76, 2.15, 14.26], [-10.76, 4.3, 15.78], [-6.45, 4.3, 15.78], [0.0, 0.0, 17.3], [-8.61, 4.3, 17.3], [-8.56, -2.17, 18.81], [-8.59, 2.19, 18.83], [-10.69, -2.29, 20.32], [-10.75, 2.4, 20.33], [-10.98, 4.4, 22.04], [-6.41, 4.33, 22.09], [-8.73, 4.46, 23.32], [-4.31, 4.31, 6.52], [-12.9, 1.87, 6.56], [-12.91, -1.86, 6.56], [-2.15, 6.45, 8.15], [-2.15, 2.15, 8.15], [-2.16, 4.3, 9.69], [-10.74, 0.0, 9.69], [-4.3, 4.3, 11.21], [0.0, 4.3, 11.21], [0.0, 6.45, 12.74], [0.0, 2.15, 12.74], [-2.15, 6.45, 14.26], [-2.15, 2.15, 14.26], [-2.15, 4.3, 15.78], [-10.76, 0.0, 15.78], [-4.3, 4.3, 17.3], [0.0, 4.3, 17.3], [-0.02, 6.46, 18.83], [-12.84, -2.15, 18.79], [-2.23, 6.37, 20.31], [-2.08, 2.17, 20.24], [-2.41, 4.19, 21.86], [-10.59, 0.07, 21.61], [-0.0, 4.23, 22.62], [-8.61, 0.01, 6.52], [-4.3, 1.87, 6.56], [-4.3, 6.74, 6.56], [-6.45, 2.15, 8.15], [-6.45, -2.15, 8.15], [-6.47, 0.0, 9.69], [-2.14, 0.0, 9.69], [-8.61, 0.0, 11.21], [-4.3, 0.0, 11.21], [-4.3, 2.15, 12.74], [-4.3, 6.45, 12.74], [-6.45, 2.15, 14.26], [-6.45, 6.45, 14.26], [-6.45, 0.0, 15.78], [-2.15, 0.0, 15.78], [-8.61, 0.0, 17.3], [-4.3, 0.0, 17.3], [-4.31, 2.15, 18.83], [-4.35, 6.44, 18.81], [-6.47, 2.32, 20.39], [-6.45, 6.4, 20.41], [-6.58, 0.04, 21.8], [-2.04, -0.06, 21.83], [-4.26, 0.79, 22.81], [-1.72, 4.58, 47.31], [-3.39, 6.74, 46.92], [-0.9, 8.13, 46.19], [-2.5, 2.09, 46.28], [-4.18, 4.22, 45.42], [-3.46, 7.05, 44.08], [-0.84, 7.79, 43.32], [-2.52, 1.99, 43.18], [-4.19, 4.63, 42.63], [-1.57, 5.35, 41.92], [-0.83, 8.18, 40.55], [-2.52, 1.73, 39.84], [-4.18, 4.45, 39.49], [-1.54, 5.73, 39.13], [-3.22, -0.72, 38.42], [-2.49, 2.11, 37.04], [-4.17, 4.27, 36.33], [-1.53, 5.56, 35.98], [-3.19, -0.33, 35.62], [-0.58, 0.39, 34.92], [-4.14, 4.65, 33.54], [-1.52, 5.37, 32.83], [-3.19, -0.51, 32.48], [-0.55, 0.77, 32.12], [-2.23, 2.93, 31.41], [-1.5, 5.76, 30.03], [-3.2, -0.66, 29.36], [-0.53, 0.49, 28.8], [-2.29, 3.32, 28.65], [-3.91, 5.53, 27.91], [-3.21, -0.28, 26.54], [-0.58, 0.52, 25.83], [-2.27, 3.16, 25.71], [-3.79, 5.84, 25.14], [-1.36, 6.98, 24.17], [-6.02, 6.02, 47.31], [-7.69, -0.44, 46.92], [-5.21, 0.96, 46.19], [-6.8, 3.52, 46.28], [-8.48, 5.65, 45.42], [-7.77, -0.12, 44.08], [-5.14, 0.62, 43.32], [-6.82, 3.43, 43.18], [-8.49, -2.54, 42.63], [-5.87, -1.83, 41.92], [-5.14, 1.01, 40.55], [-6.82, 3.16, 39.84], [-8.48, -2.72, 39.49], [-5.84, -1.44, 39.13], [-7.53, 0.71, 38.42], [-6.79, 3.55, 37.04], [-8.48, 5.7, 36.33], [-5.84, -1.62, 35.98], [-7.5, 1.1, 35.62], [-4.88, 1.82, 34.92], [-8.45, -2.52, 33.54], [-5.83, -1.8, 32.83], [-7.49, 0.92, 32.48], [-4.85, 2.21, 32.12], [-6.53, 4.36, 31.41], [-5.8, -1.41, 30.03], [-7.47, 0.64, 29.11], [-4.88, 2.03, 29.19], [-6.48, 4.63, 28.6], [-8.23, -1.91, 27.85], [-7.37, 0.88, 26.28], [-4.79, 1.67, 25.25], [-6.3, 4.23, 25.34], [-8.39, -1.75, 25.06], [-5.81, -1.08, 24.27], [-10.32, -1.15, 47.31], [-12.0, 1.0, 46.92], [-9.51, 2.4, 46.19], [-11.1, -3.65, 46.28], [-12.78, -1.52, 45.42], [-12.07, 1.32, 44.08], [-9.44, 2.05, 43.32], [-11.12, 4.86, 43.18], [-12.79, -1.11, 42.63], [-10.18, -0.39, 41.92], [-9.44, 2.44, 40.55], [-11.12, 4.6, 39.84], [-12.79, -1.29, 39.49], [-10.15, -0.0, 39.13], [-11.83, 2.15, 38.42], [-11.1, -3.62, 37.04], [-12.78, -1.47, 36.33], [-10.14, -0.18, 35.98], [-11.8, 2.54, 35.62], [-9.18, 3.25, 34.92], [-12.75, -1.08, 33.54], [-10.13, -0.37, 32.83], [-11.79, 2.36, 32.48], [-9.15, 3.64, 32.12], [-10.84, -2.81, 31.41], [-10.1, 0.02, 30.03], [-11.76, 2.19, 29.29], [-9.04, 3.23, 28.69], [-10.87, -2.39, 28.66], [-12.57, -0.23, 27.98], [-11.73, 2.75, 26.45], [-9.04, 2.99, 25.57], [-11.12, -2.26, 25.74], [-12.65, 0.3, 25.21], [-9.85, 0.58, 24.24]], "largest_force_eV_per_A": 0.021}, "notes_on_the_results": {"warnings": ["ZnTe's bare levels, and so the dipole, are those of its partly filled plane, and may be far from a real surface's. So may the line-up, where the crystals hardly bond.", "Alone, the slab of ZnTe has rearranged, moving an atom of Zn by 1.4 Å. Its bare levels are that slab's, and the work is measured against it."]}, "run_times": ["structure search with the learned potential PET-MAD and D3 (177 atoms): 302 s on 16 vCPUs (AMD EPYC).", "r²SCAN+rVV10 potentials and edges of a bulk crystal in our DFT code, 2 runs (2 to 5 atoms): 4 to 9 s each on 16 vCPUs (AMD EPYC).", "HSE06 band edges of a bulk crystal in our DFT code, 2 runs (2 to 5 atoms): 8 to 26 s each on 16 vCPUs (AMD EPYC, Intel Xeon).", "r²SCAN+rVV10 relaxation of a slab in our DFT code, 5 runs (72 to 177 atoms): 43 to 1,301 s each on 16 vCPUs (Intel Xeon).", "r²SCAN+rVV10 single point of a slab in our DFT code, 5 runs (72 to 177 atoms): 63 to 614 s each on 16 vCPUs (AMD EPYC, Intel Xeon)."]}